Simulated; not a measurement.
{"property": "how strain changes a point defect's energies", "host": "wurtzite GaN", "formula": "GaN", "defect": "As on a site of N paired with P on a site of N", "symbol": "As_N–P_N", "method": "Plane-wave PAW DFT, in a supercell of 300 sites with one k-point at Γ, Gaussian smearing of 0.01 eV and no symmetry, at 0 K and without vibrations, dispersion or spin–orbit coupling. Each charge starts from its own lowest site, structure and spin, which a search of many sites, rebonded shapes and random moves had found in r²SCAN and HSE06, without strain and with an older build. HSE06 relaxed the atoms to 0.005 eV/Å without strain, and to 0.01 at each strain of the series. DD-r²SCAN and r²SCAN each moved the atoms again, without strain. Each method has its own lattice and elastic constants, and its cutoff's middle is 510 eV in HSE06, 570 eV in DD-r²SCAN and 570 eV in r²SCAN. DD-r²SCAN is a dielectric-dependent global hybrid on r²SCAN, whose 18.4% of exact exchange is the inverse of r²SCAN's optical permittivity. G₀W₀ gives only the slope of the host's gap, on r²SCAN's orbitals and lattice and among 6×6×2 k-points, and warned that its gap or screening isn't converged. Each relaxed cell was searched for lower electronic states, with an open shell's net spin held. A strained one starts from the unstrained structure and magnetic order, so another form may come lower under strain. Dipoles come from the stress less the perfect supercell's, averaged over the defect's own symmetry. Charged formation energies have Kumagai and Oba's correction, with r²SCAN's static permittivity and its slope in the strain. Their dipoles take the band edge's own slope, in place of the program's estimated offset.", "known_error": "Against measurements, and as a share of their mean size, HSE06 missed the volumes of 12 dopants in Si, Ge, GaAs and diamond by 20% on average, the pressure shifts of 16 levels in Si, Ge, GaAs and InP by 19%, and the traceless dipoles of 6 defects in Si and diamond by 26%, with every clear sign right. Most of those levels' shifts are largely the band's own. No other host was checked, and so no oxide or nitride.", "definitions": "Strain and stress are positive in tension. The conventional cell's a lies along x and its b in the plane of x and y, and tensors are listed as xx, yy, zz, yz, xz and xy. The elastic dipole is minus the formation energy's slope in the strain, with the atoms' chemical potentials fixed. The relaxation volume is that energy's slope in the pressure, where 1 Å³ is 6.24 meV/GPa. It's the crystal's change of volume at a fixed number of sites. An atom's listed neighbours are only its nearest, and may leave out bonds that are over about a tenth longer. A charged defect's values depend on where its electrons go, and have the Fermi level tied to the valence band's top unless they name the conduction band. Where a strain splits either edge, dipoles and slopes take its mean, while the series takes the highest valence state and the lowest conduction one. Under biaxial strain the crystal is a film on the named plane with a free face, and under uniaxial stress a bar along the named direction with free sides, both by linear elasticity. Slopes are for the printed orientation under each equivalent plane or direction. The series takes at each sign the one that lowers the energy most, as if the defect could turn. Each charge is oriented and turned by itself, so the difference of two charges' printed slopes needn't be a level's. The values hold only for the printed form and its copies under the host's symmetry. Any form on an unlike site or along an unlike bond (basal instead of along c, or the reverse) wasn't strained, though it can lie close in energy and have slopes of the other sign.", "notes": [], "host_crystal": {"space_group": "P6_3mc", "a_b_c_Å": {"HSE06": [3.185, 3.185, 5.178], "DD-r²SCAN": [3.171, 3.171, 5.157], "r²SCAN": [3.184, 3.184, 5.184]}, "volume_per_atom_Å3": {"HSE06": 11.37, "DD-r²SCAN": 11.23, "r²SCAN": 11.38}, "bulk_modulus_GPa": {"HSE06": 199, "DD-r²SCAN": 209, "r²SCAN": 196}, "elastic_constants_in_HSE06_GPa": {"C11": 368, "C12": 134, "C13": 96, "C33": 402, "C44": 101, "C66": 117}, "band_gap_eV": {"HSE06": 3.22, "DD-r²SCAN": 3.81, "r²SCAN": 2.37}, "gap_under_pressure_meV_per_GPa": {"HSE06": 38.6, "DD-r²SCAN": 37.6, "r²SCAN": 35.7, "G₀W₀": 46.2}, "dipole_to_add_per_unit_charge_for_the_conduction_band_in_HSE06_eV": [5.9, 5.9, 11.2, 0.0, 0.0, 0.0]}, "states": [{"charge": 2, "net_spin_μB": 0, "structure_in_HSE06": {"point_group_within_0.1_Å": "1", "in_words": "One As has 3 Ga at 2.32 to 2.34 Å, 1 P at 2.42 Å and 1 Ga at 2.56 Å, and lies 0.40 Å from a site of N, which in the perfect crystal has 4 neighbours at a mean 1.95 Å. One P has 3 Ga at 2.27 to 2.28 Å, 1 As at 2.42 Å and 1 Ga at 2.52 Å, and lies 0.40 Å from a site of N, which in the perfect crystal has 4 neighbours at a mean 1.95 Å. The host's other largest moves are Ga by 0.74 Å, Ga by 0.44 Å, Ga by 0.38 Å and Ga by 0.37 Å.", "nearest_atoms_Å": ["P 1.21 0.00 0.01", "As -1.21 0.00 -0.01", "Ga 1.56 -2.07 0.84", "Ga 0.05 1.59 1.15", "Ga 1.57 0.08 -2.24", "Ga -1.56 -2.12 0.86", "Ga -1.57 0.08 -2.31", "Ga 3.31 1.13 0.81", "Ga -3.33 1.15 0.83"]}, "Bader_charges_and_volumes_in_HSE06": "As -0.69 e and 21.2 Å³; P -0.90 e and 20.1 Å³; the perfect host's Ga +1.69 e and 9.1 Å³; the perfect host's N -1.69 e and 13.7 Å³", "elastic_dipole_eV": {"HSE06": [20.8, 46.3, 43.1, -0.9, 0.0, 0.1], "DD-r²SCAN": [21.6, 47.9, 44.6, -0.9, 0.0, 0.1], "r²SCAN": [21.4, 46.2, 42.7, -0.8, 0.0, 0.1]}, "relaxation_volume_Å3": {"HSE06": 29.6, "DD-r²SCAN": 29.2, "r²SCAN": 30.0}, "relaxation_volume_with_the_Fermi_level_at_the_conduction_band_Å3": {"HSE06": 42.0, "DD-r²SCAN": 41.3, "r²SCAN": 41.5}, "slopes_of_the_formation_energy": {"meV_per_%_of_biaxial_strain": {"(0 0 1)": {"HSE06": -465, "DD-r²SCAN": -479, "r²SCAN": -475}}, "meV_per_%_of_strain_under_uniaxial_stress": {"[1 0 0]": {"HSE06": 11, "DD-r²SCAN": 13, "r²SCAN": 4}, "[1 1 0]": {"HSE06": -244, "DD-r²SCAN": -250, "r²SCAN": -244}, "[0 1 0]": {"HSE06": -241, "DD-r²SCAN": -247, "r²SCAN": -241}}}}, {"charge": 1, "net_spin_μB": 1, "structure_in_HSE06": {"point_group_within_0.04_Å": "1", "in_words": "One As has 4 Ga at 2.28 to 2.34 Å, and lies on a site of N, which in the perfect crystal has 4 neighbours at a mean 1.95 Å. One P has 4 Ga at 2.23 to 2.28 Å, and lies on a site of N, which in the perfect crystal has 4 neighbours at a mean 1.95 Å. The host's other largest moves are Ga by 0.52 Å, Ga by 0.41 Å, Ga by 0.34 Å and Ga by 0.33 Å. The largest moments, in μB, are 0.27 on As and 0.22 on P.", "nearest_atoms_Å": ["P 1.50 0.00 0.01", "As -1.50 0.00 -0.01", "Ga 1.57 -2.08 0.80", "Ga 0.04 1.37 0.99", "Ga 1.58 0.04 -2.23", "Ga -1.58 -2.13 0.82", "Ga 3.36 1.07 0.78", "Ga -1.58 0.04 -2.30", "Ga -3.40 1.10 0.81"]}, "Bader_charges_and_volumes_in_HSE06": "As -0.85 e and 21.8 Å³; P -1.01 e and 20.5 Å³", "elastic_dipole_eV": {"HSE06": [29.3, 42.5, 42.2, -0.2, 0.0, 0.0], "DD-r²SCAN": [30.5, 43.9, 43.7, -0.2, 0.0, 0.1], "r²SCAN": [30.0, 42.0, 41.6, -0.1, 0.0, 0.1]}, "relaxation_volume_Å3": {"HSE06": 30.6, "DD-r²SCAN": 30.2, "r²SCAN": 30.9}, "relaxation_volume_with_the_Fermi_level_at_the_conduction_band_Å3": {"HSE06": 36.8, "DD-r²SCAN": 36.3, "r²SCAN": 36.6}, "slopes_of_the_formation_energy": {"meV_per_%_of_biaxial_strain": {"(0 0 1)": {"HSE06": -516, "DD-r²SCAN": -532, "r²SCAN": -524}}, "meV_per_%_of_strain_under_uniaxial_stress": {"[1 0 0]": {"HSE06": -88, "DD-r²SCAN": -90, "r²SCAN": -97}, "[1 1 0]": {"HSE06": -219, "DD-r²SCAN": -224, "r²SCAN": -217}, "[0 1 0]": {"HSE06": -218, "DD-r²SCAN": -223, "r²SCAN": -216}}}}, {"charge": 0, "net_spin_μB": 0, "structure_in_HSE06": {"point_group_within_0.1_Å": "1", "in_words": "One As has 4 Ga at 2.25 to 2.27 Å, and lies on a site of N, which in the perfect crystal has 4 neighbours at a mean 1.95 Å. One P has 4 Ga at 2.19 to 2.22 Å, and lies on a site of N, which in the perfect crystal has 4 neighbours at a mean 1.95 Å. The host's other largest moves are Ga by 0.37 Å, Ga by 0.36 Å, Ga by 0.32 Å and Ga by 0.31 Å.", "nearest_atoms_Å": ["P 1.64 0.00 0.01", "As -1.64 0.00 -0.01", "Ga 3.42 1.04 0.75", "Ga 0.03 1.22 0.89", "Ga 1.57 -2.08 0.76", "Ga 1.58 0.01 -2.21", "Ga -3.46 1.06 0.77", "Ga -1.59 -2.12 0.78", "Ga -1.60 0.01 -2.28"]}, "Bader_charges_and_volumes_in_HSE06": "As -1.03 e and 21.9 Å³; P -1.12 e and 20.5 Å³", "elastic_dipole_eV": {"HSE06": [37.9, 39.1, 41.3, -0.1, 0.0, 0.0], "DD-r²SCAN": [39.3, 40.3, 42.7, -0.1, 0.0, 0.0], "r²SCAN": [37.5, 38.4, 40.7, -0.1, 0.0, 0.0]}, "relaxation_volume_Å3": {"HSE06": 31.7, "DD-r²SCAN": 31.3, "r²SCAN": 31.7}, "slopes_of_the_formation_energy": {"meV_per_%_of_biaxial_strain": {"(0 0 1)": {"HSE06": -571, "DD-r²SCAN": -589, "r²SCAN": -568}}, "meV_per_%_of_strain_under_uniaxial_stress": {"[1 0 0]": {"HSE06": -186, "DD-r²SCAN": -191, "r²SCAN": -186}, "[1 1 0], [0 1 0]": {"HSE06": -198, "DD-r²SCAN": -202, "r²SCAN": -195}}}}], "levels": [{"transition": "(+2/+1)", "above_the_valence_band_eV": {"HSE06": 1.0, "DD-r²SCAN": 1.12, "r²SCAN": 0.38}, "growth_of_its_distance_from_the_valence_band_meV_per_GPa": {"HSE06": 6, "DD-r²SCAN": 6, "r²SCAN": 6}, "growth_of_its_distance_from_the_conduction_band_meV_per_GPa": {"HSE06": 32, "DD-r²SCAN": 31, "r²SCAN": 30}}, {"transition": "(+1/0)", "above_the_valence_band_eV": {"HSE06": 1.13, "DD-r²SCAN": 1.34, "r²SCAN": 0.69}, "growth_of_its_distance_from_the_valence_band_meV_per_GPa": {"HSE06": 7, "DD-r²SCAN": 7, "r²SCAN": 5}, "growth_of_its_distance_from_the_conduction_band_meV_per_GPa": {"HSE06": 32, "DD-r²SCAN": 31, "r²SCAN": 31}}], "agreement_of_the_methods": "Each of the defect's volumes and slopes has 3 methods. Of the 20 that aren't close to zero, they agree on every sign, and their range is a median 3% of the largest size. They agree on the order of the charges' volumes.", "series_in_HSE06": {"hydrostatic_pressure": {"volume_change_%": [-1.5, 0.0, 1.5], "pressure_GPa": [3.09, 0.0, -2.88], "band_gap_eV": [3.341, 3.225, 3.11], "charge_+2": {"change_in_formation_energy_meV": [556, 0, -543], "the_same_at_the_conduction_band_meV": [788, 0, -773], "mean_distance_from_As_to_its_4_nearest_Ga_Å": [2.375, 2.387, 2.399], "mean_distance_from_P_to_its_4_nearest_Ga_Å": [2.32, 2.333, 2.346]}, "charge_+1": {"change_in_formation_energy_meV": [577, 0, -562], "the_same_at_the_conduction_band_meV": [693, 0, -677], "mean_distance_from_As_to_its_4_nearest_Ga_Å": [2.295, 2.304, 2.314], "mean_distance_from_P_to_its_4_nearest_Ga_Å": [2.235, 2.245, 2.255]}, "charge_0": {"change_in_formation_energy_meV": [599, 0, -583], "mean_distance_from_As_to_its_4_nearest_Ga_Å": [2.249, 2.259, 2.268], "mean_distance_from_P_to_its_4_nearest_Ga_Å": [2.196, 2.206, 2.215]}, "(+2/+1)_above_the_valence_band_eV": [1.025, 1.004, 0.985], "(+1/0)_above_the_valence_band_eV": [1.154, 1.132, 1.111]}, "biaxial_strain_on_(0 0 1)": {"strain_%": [-2.0, -1.0, 0.0, 1.0, 2.0], "stress_GPa": [-9.77, -4.71, 0.0, 4.37, 8.4], "volume_change_per_unit_strain": 1.52, "band_gap_eV": [3.321, 3.282, 3.225, 3.094, 2.944], "rise_of_the_valence_top_beyond_its_mean_slope_meV": [15, 4, 0, 62, 137], "charge_+2": {"change_in_formation_energy_meV": [939, 467, 0, -344, -670], "the_same_at_the_conduction_band_meV": [1131, 581, 0, -606, -1232], "mean_distance_from_As_to_its_4_nearest_Ga_Å": [2.362, 2.374, 2.387, 2.401, 2.415], "mean_distance_from_P_to_its_4_nearest_Ga_Å": [2.307, 2.319, 2.333, 2.347, 2.362]}, "charge_+1": {"change_in_formation_energy_meV": [1048, 519, 0, -452, -886], "the_same_at_the_conduction_band_meV": [1144, 576, 0, -583, -1167], "mean_distance_from_As_to_its_4_nearest_Ga_Å": [2.286, 2.295, 2.304, 2.314, 2.325], "mean_distance_from_P_to_its_4_nearest_Ga_Å": [2.228, 2.236, 2.245, 2.255, 2.264]}, "charge_0": {"change_in_formation_energy_meV": [1166, 577, 0, -565, -1115], "mean_distance_from_As_to_its_4_nearest_Ga_Å": [2.241, 2.25, 2.259, 2.268, 2.278], "mean_distance_from_P_to_its_4_nearest_Ga_Å": [2.188, 2.197, 2.206, 2.215, 2.225]}, "(+2/+1)_above_the_valence_band_eV": [1.114, 1.057, 1.004, 0.896, 0.788], "(+1/0)_above_the_valence_band_eV": [1.25, 1.19, 1.132, 1.019, 0.902]}, "uniaxial_stress_along_[1 0 0]_unless_another_is_named": {"strain_%": [-1.0, 0.0, 1.0], "stress_GPa": [-3.15, 0.0, 3.02], "volume_change_per_unit_strain": 0.52, "band_gap_eV": [3.206, 3.225, 3.166], "rise_of_the_valence_top_beyond_its_mean_slope_meV": [39, 0, 36], "charge_+2": {"direction": ["[1 0 0]", null, "[1 1 0]"], "change_in_formation_energy_meV": [62, 0, -173], "the_same_at_the_conduction_band_meV": [24, 0, -291], "mean_distance_from_As_to_its_4_nearest_Ga_Å": [2.382, 2.387, 2.391], "mean_distance_from_P_to_its_4_nearest_Ga_Å": [2.328, 2.333, 2.337]}, "charge_+1": {"direction": ["[1 0 0]", null, "[1 1 0]"], "change_in_formation_energy_meV": [123, 0, -185], "the_same_at_the_conduction_band_meV": [104, 0, -244], "mean_distance_from_As_to_its_4_nearest_Ga_Å": [2.302, 2.304, 2.308], "mean_distance_from_P_to_its_4_nearest_Ga_Å": [2.244, 2.245, 2.249]}, "charge_0": {"direction": ["[1 0 0]", null, "[1 1 0]"], "change_in_formation_energy_meV": [186, 0, -199], "mean_distance_from_As_to_its_4_nearest_Ga_Å": [2.256, 2.259, 2.262], "mean_distance_from_P_to_its_4_nearest_Ga_Å": [2.203, 2.206, 2.21]}, "(+2/+1)_above_the_valence_band_eV": [1.066, 1.004, 0.992], "(+1/0)_above_the_valence_band_eV": [1.195, 1.132, 1.118]}}, "run_times": ["HSE06 relaxation and search for lower states of the perfect supercell, in the DFT code (300 atoms): 44 s on one H100.", "HSE06 relaxation and search for lower states, in the DFT code, 3 runs (300 atoms): 2,150 to 2,381 s each on 32 vCPUs (AMD EPYC 9755).", "HSE06 relaxations and searches for lower states under strain of the perfect supercell, in the DFT code, 4 runs (300 atoms): 83 to 145 s each on one H200.", "HSE06 relaxations and searches for lower states under strain, in the DFT code, 3 runs (300 atoms): 9,282 to 20,866 s each on 32 vCPUs (AMD EPYC, Intel Xeon).", "DD-r²SCAN relaxation and search for lower states of the perfect supercell, in the DFT code (300 atoms): 58 s on one H200.", "DD-r²SCAN relaxation and search for lower states, in the DFT code, 3 runs (300 atoms): 68 to 94 s each on one H100.", "r²SCAN relaxation and search for lower states of the perfect supercell, in the DFT code (300 atoms): 103 s on 32 vCPUs (AMD EPYC).", "r²SCAN relaxation and search for lower states, in the DFT code, 3 runs (300 atoms): 129 to 725 s each on 32 vCPUs (AMD EPYC, Intel Xeon)."]}